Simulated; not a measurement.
{"series": "Selective deposition: MoCl₅ [molybdenum pentachloride] on a layer of HCOOH [formic acid] on each surface", "what_changes": "the surface", "about": "These values are gathered from the members' own records, and the series may have further members that aren't given here. A pair of members is compared in the methods that have both. The methods disagree on it if two put it in opposite orders, each by more than any stated margin, and it's otherwise too close to tell if one is within that margin. Signs are counted likewise. A percentage is null where the mean size is within the margin. Agreement between methods doesn't show that they're right.", "quantities": [{"quantity": "the whole precursor's adsorption energy on the full layer, in eV", "methods_and_checks": ["Plane-wave PAW DFT on slabs in the DFT code. Learned potentials proposed the structures, r²SCAN+rVV10 converged them, and any other method is a single point on those. Energies have no zero-point terms. Each member has the fastest of its searched reactions, by transition-state theory at 250 °C and 10 Pa, so the sort can change along the series. A product can fall back until its by-product leaves, or until a further step uses it up, which is assumed to take a second. An H atom that splits off an arriving molecule on a metal is assumed not to return. The layer is one packing in a small periodic cell, on an ideal slab, and a missing molecule repeats in every cell. A real layer has a range of gaps, and boundaries and dirt, and can spread aside to make room. A co-reactant can also change it, as by hydrolysing a silane's remaining ligands. So these numbers don't say whether a real film grows. No barrier in a layer has been checked against a measurement. Forty cases on layers were searched again, from another seed and with twice the effort. In r²SCAN+rVV10, 76 bound states moved by 0.06 eV on average (5% of the binding), and three were lower by 0.2 to 0.9 eV. 126 reactions' tops moved by 0.15 eV (13% of their mean distance from the gas's level): 12 were lower by 0.2 to 1.3 eV, and 14 higher by 0.2 to 1.0. So the fastest rate at 250 °C moved over a hundredfold on 17 of 75 faces. Both searches share their potentials and their rules for sites, and can miss the same path. These are calculated steps on ideal slabs, and no forecast of whether or where a film grows, even where the methods agree. A rule that we built on such steps called 22 of 50 published cases of selective deposition rightly (44%), where always saying “no selectivity” gets 25."], "members": [{"member": "amorphous Al₂O₃ with 7.2 OH per nm²", "r²SCAN+rVV10": -1.36, "rev-vdW-DF2": -1.2, "optB88-vdW": -1.47, "HSE06-D3(BJ)": -1.48}, {"member": "amorphous SiO₂ with 4.1 OH per nm²", "r²SCAN+rVV10": -0.96, "rev-vdW-DF2": -0.81, "optB88-vdW": -1.03, "HSE06-D3(BJ)": -0.96}, {"member": "amorphous Si₃N₄ with 4.3 NH₂ and 4.3 NH per nm²", "r²SCAN+rVV10": -1.09, "rev-vdW-DF2": -0.92, "optB88-vdW": -1.14, "HSE06-D3(BJ)": -1.16}, {"member": "bare Mo(110)", "note": "It's held by a transfer of charge, with no bond, and so this depends on its coverage.", "r²SCAN+rVV10": -1.79, "rev-vdW-DF2": -1.4, "optB88-vdW": -1.62}, {"member": "bare TiN(100)", "note": "It's held by a transfer of charge, with no bond, and so this depends on its coverage.", "r²SCAN+rVV10": -1.57, "rev-vdW-DF2": -1.12, "optB88-vdW": -1.35}, {"member": "bare W(110)", "r²SCAN+rVV10": -1.99, "rev-vdW-DF2": -1.68, "optB88-vdW": -1.89}], "agreement": {"margin": 0.1, "all methods": {"on_each_member's_sign": {"agree": 6, "disagree": 0}, "on_each_pair's_order": {"agree": 14, "disagree": 1}}, "rev-vdW-DF2 against r²SCAN+rVV10": {"on_each_member's_sign": {"agree": 6, "disagree": 0}, "on_each_pair's_order": {"agree": 14, "disagree": 0, "too_close_to_tell": 1}, "mean_difference": 0.272, "mean_absolute_difference_as_percent_of_the_mean_size": 18.6, "mean_absolute_difference_in_changes_between_members_as_percent_of_their_mean_size": 31.2}, "optB88-vdW against r²SCAN+rVV10": {"on_each_member's_sign": {"agree": 6, "disagree": 0}, "on_each_pair's_order": {"agree": 14, "disagree": 1}, "mean_difference": 0.0433, "mean_absolute_difference_as_percent_of_the_mean_size": 8.2, "mean_absolute_difference_in_changes_between_members_as_percent_of_their_mean_size": 33.8}, "HSE06-D3(BJ) against r²SCAN+rVV10": {"on_each_member's_sign": {"agree": 3, "disagree": 0}, "on_each_pair's_order": {"agree": 3, "disagree": 0}, "mean_difference": -0.0633, "mean_absolute_difference_as_percent_of_the_mean_size": 5.6, "mean_absolute_difference_in_changes_between_members_as_percent_of_their_mean_size": 30.0}}}, {"quantity": "the energy of the fastest reaction's top on the full layer, from the reactants, in eV", "methods_and_checks": ["Plane-wave PAW DFT on slabs in the DFT code. Learned potentials proposed the structures, r²SCAN+rVV10 converged them, and any other method is a single point on those. Energies have no zero-point terms. Each member has the fastest of its searched reactions, by transition-state theory at 250 °C and 10 Pa, so the sort can change along the series. A product can fall back until its by-product leaves, or until a further step uses it up, which is assumed to take a second. An H atom that splits off an arriving molecule on a metal is assumed not to return. The layer is one packing in a small periodic cell, on an ideal slab, and a missing molecule repeats in every cell. A real layer has a range of gaps, and boundaries and dirt, and can spread aside to make room. A co-reactant can also change it, as by hydrolysing a silane's remaining ligands. So these numbers don't say whether a real film grows. No barrier in a layer has been checked against a measurement. Forty cases on layers were searched again, from another seed and with twice the effort. In r²SCAN+rVV10, 76 bound states moved by 0.06 eV on average (5% of the binding), and three were lower by 0.2 to 0.9 eV. 126 reactions' tops moved by 0.15 eV (13% of their mean distance from the gas's level): 12 were lower by 0.2 to 1.3 eV, and 14 higher by 0.2 to 1.0. So the fastest rate at 250 °C moved over a hundredfold on 17 of 75 faces. Both searches share their potentials and their rules for sites, and can miss the same path. These are calculated steps on ideal slabs, and no forecast of whether or where a film grows, even where the methods agree. A rule that we built on such steps called 22 of 50 published cases of selective deposition rightly (44%), where always saying “no selectivity” gets 25."], "members": [{"member": "amorphous Al₂O₃ with 7.2 OH per nm²", "note": "O–H* + MoCl₅ → O–MoCl₄* + HCl. Somewhere on its path inhibitors have moved across the face, with no barrier calculated for that. Somewhere on its path other bonds changed too, or an inhibitor was pushed up.", "r²SCAN+rVV10": 0.79, "rev-vdW-DF2": 1.06, "optB88-vdW": 0.77, "HSE06-D3(BJ)": 0.65}, {"member": "amorphous SiO₂ with 4.1 OH per nm²", "note": "[CHO₂]* + MoCl₅ → Cl* + [CHO₂]MoCl₄, where the inhibitor's group is in square brackets.", "r²SCAN+rVV10": 0.24, "rev-vdW-DF2": 0.33, "optB88-vdW": 0.07, "HSE06-D3(BJ)": 0.3}, {"member": "amorphous Si₃N₄ with 4.3 NH₂ and 4.3 NH per nm²", "note": "N–H* + MoCl₅ → N–MoCl₄* + HCl.", "r²SCAN+rVV10": 0.17, "rev-vdW-DF2": 0.26, "optB88-vdW": 0.03, "HSE06-D3(BJ)": -0.02}, {"member": "bare Mo(110)", "note": "[CHO₂]* + MoCl₅ → Cl* + [CHO₂]MoCl₄*, where the inhibitor's group is in square brackets. Its top is a constrained structure, and no saddle.", "r²SCAN+rVV10": -0.85, "rev-vdW-DF2": -0.32, "optB88-vdW": -0.55}, {"member": "bare TiN(100)", "note": "[CHO₂]* + MoCl₅ → Cl* + [CHO₂]MoCl₄*, where the inhibitor's group is in square brackets. Its top is a constrained structure, and no saddle.", "r²SCAN+rVV10": -0.6, "rev-vdW-DF2": 0.04, "optB88-vdW": -0.25}, {"member": "bare W(110)", "note": "[CHO₂]* + MoCl₅ → Cl* + [CHO₂]MoCl₄*, where the inhibitor's group is in square brackets.", "r²SCAN+rVV10": -0.46, "rev-vdW-DF2": -0.18, "optB88-vdW": -0.45}], "agreement": {"margin": 0.1, "all methods": {"on_each_member's_sign": {"agree": 3, "disagree": 0, "too_close_to_tell": 3}, "on_each_pair's_order": {"agree": 12, "disagree": 1, "too_close_to_tell": 2}}, "rev-vdW-DF2 against r²SCAN+rVV10": {"on_each_member's_sign": {"agree": 5, "disagree": 0, "too_close_to_tell": 1}, "on_each_pair's_order": {"agree": 13, "disagree": 1, "too_close_to_tell": 1}, "mean_difference": 0.317, "mean_absolute_difference_as_percent_of_the_mean_size": 61.1, "mean_absolute_difference_in_changes_between_members_as_percent_of_their_mean_size": 35.9}, "optB88-vdW against r²SCAN+rVV10": {"on_each_member's_sign": {"agree": 4, "disagree": 0, "too_close_to_tell": 2}, "on_each_pair's_order": {"agree": 12, "disagree": 1, "too_close_to_tell": 2}, "mean_difference": 0.055, "mean_absolute_difference_as_percent_of_the_mean_size": 31.8, "mean_absolute_difference_in_changes_between_members_as_percent_of_their_mean_size": 34.8}, "HSE06-D3(BJ) against r²SCAN+rVV10": {"on_each_member's_sign": {"agree": 2, "disagree": 0, "too_close_to_tell": 1}, "on_each_pair's_order": {"agree": 2, "disagree": 0, "too_close_to_tell": 1}, "mean_difference": -0.09, "mean_absolute_difference_as_percent_of_the_mean_size": 32.5, "mean_absolute_difference_in_changes_between_members_as_percent_of_their_mean_size": 40.3}}}, {"quantity": "the whole precursor's adsorption energy on the layer with one molecule missing, in eV", "methods_and_checks": ["Plane-wave PAW DFT on slabs in the DFT code. Learned potentials proposed the structures, r²SCAN+rVV10 converged them, and any other method is a single point on those. Energies have no zero-point terms. Each member has the fastest of its searched reactions, by transition-state theory at 250 °C and 10 Pa, so the sort can change along the series. A product can fall back until its by-product leaves, or until a further step uses it up, which is assumed to take a second. An H atom that splits off an arriving molecule on a metal is assumed not to return. The layer is one packing in a small periodic cell, on an ideal slab, and a missing molecule repeats in every cell. A real layer has a range of gaps, and boundaries and dirt, and can spread aside to make room. A co-reactant can also change it, as by hydrolysing a silane's remaining ligands. So these numbers don't say whether a real film grows. No barrier in a layer has been checked against a measurement. Forty cases on layers were searched again, from another seed and with twice the effort. In r²SCAN+rVV10, 76 bound states moved by 0.06 eV on average (5% of the binding), and three were lower by 0.2 to 0.9 eV. 126 reactions' tops moved by 0.15 eV (13% of their mean distance from the gas's level): 12 were lower by 0.2 to 1.3 eV, and 14 higher by 0.2 to 1.0. So the fastest rate at 250 °C moved over a hundredfold on 17 of 75 faces. Both searches share their potentials and their rules for sites, and can miss the same path. These are calculated steps on ideal slabs, and no forecast of whether or where a film grows, even where the methods agree. A rule that we built on such steps called 22 of 50 published cases of selective deposition rightly (44%), where always saying “no selectivity” gets 25."], "members": [{"member": "amorphous Al₂O₃ with 7.2 OH per nm²", "r²SCAN+rVV10": -1.51, "rev-vdW-DF2": -1.3, "optB88-vdW": -1.56, "HSE06-D3(BJ)": -1.59}, {"member": "amorphous SiO₂ with 4.1 OH per nm²", "r²SCAN+rVV10": -0.98, "rev-vdW-DF2": -0.8, "optB88-vdW": -1.06, "HSE06-D3(BJ)": -1.01}, {"member": "amorphous Si₃N₄ with 4.3 NH₂ and 4.3 NH per nm²", "r²SCAN+rVV10": -1.28, "rev-vdW-DF2": -1.12, "optB88-vdW": -1.34, "HSE06-D3(BJ)": -1.35}, {"member": "bare Mo(110)", "r²SCAN+rVV10": -2.79, "rev-vdW-DF2": -2.1, "optB88-vdW": -2.27}, {"member": "bare TiN(100)", "r²SCAN+rVV10": -2.97, "rev-vdW-DF2": -2.09, "optB88-vdW": -2.43}, {"member": "bare W(110)", "r²SCAN+rVV10": -2.3, "rev-vdW-DF2": -1.76, "optB88-vdW": -1.98}], "agreement": {"margin": 0.1, "all methods": {"on_each_member's_sign": {"agree": 6, "disagree": 0}, "on_each_pair's_order": {"agree": 14, "disagree": 0, "too_close_to_tell": 1}}, "rev-vdW-DF2 against r²SCAN+rVV10": {"on_each_member's_sign": {"agree": 6, "disagree": 0}, "on_each_pair's_order": {"agree": 14, "disagree": 0, "too_close_to_tell": 1}, "mean_difference": 0.443, "mean_absolute_difference_as_percent_of_the_mean_size": 22.5, "mean_absolute_difference_in_changes_between_members_as_percent_of_their_mean_size": 35.8}, "optB88-vdW against r²SCAN+rVV10": {"on_each_member's_sign": {"agree": 6, "disagree": 0}, "on_each_pair's_order": {"agree": 15, "disagree": 0}, "mean_difference": 0.198, "mean_absolute_difference_as_percent_of_the_mean_size": 13.3, "mean_absolute_difference_in_changes_between_members_as_percent_of_their_mean_size": 34.1}, "HSE06-D3(BJ) against r²SCAN+rVV10": {"on_each_member's_sign": {"agree": 3, "disagree": 0}, "on_each_pair's_order": {"agree": 3, "disagree": 0}, "mean_difference": -0.06, "mean_absolute_difference_as_percent_of_the_mean_size": 4.8, "mean_absolute_difference_in_changes_between_members_as_percent_of_their_mean_size": 9.4}}}, {"quantity": "the energy of the fastest reaction's top on the layer with one molecule missing, from the reactants, in eV", "methods_and_checks": ["Plane-wave PAW DFT on slabs in the DFT code. Learned potentials proposed the structures, r²SCAN+rVV10 converged them, and any other method is a single point on those. Energies have no zero-point terms. Each member has the fastest of its searched reactions, by transition-state theory at 250 °C and 10 Pa, so the sort can change along the series. A product can fall back until its by-product leaves, or until a further step uses it up, which is assumed to take a second. An H atom that splits off an arriving molecule on a metal is assumed not to return. The layer is one packing in a small periodic cell, on an ideal slab, and a missing molecule repeats in every cell. A real layer has a range of gaps, and boundaries and dirt, and can spread aside to make room. A co-reactant can also change it, as by hydrolysing a silane's remaining ligands. So these numbers don't say whether a real film grows. No barrier in a layer has been checked against a measurement. Forty cases on layers were searched again, from another seed and with twice the effort. In r²SCAN+rVV10, 76 bound states moved by 0.06 eV on average (5% of the binding), and three were lower by 0.2 to 0.9 eV. 126 reactions' tops moved by 0.15 eV (13% of their mean distance from the gas's level): 12 were lower by 0.2 to 1.3 eV, and 14 higher by 0.2 to 1.0. So the fastest rate at 250 °C moved over a hundredfold on 17 of 75 faces. Both searches share their potentials and their rules for sites, and can miss the same path. These are calculated steps on ideal slabs, and no forecast of whether or where a film grows, even where the methods agree. A rule that we built on such steps called 22 of 50 published cases of selective deposition rightly (44%), where always saying “no selectivity” gets 25."], "members": [{"member": "amorphous Al₂O₃ with 7.2 OH per nm²", "note": "O–H* + MoCl₅ → O–MoCl₄* + HCl.", "r²SCAN+rVV10": 0.56, "rev-vdW-DF2": 0.73, "optB88-vdW": 0.49, "HSE06-D3(BJ)": 0.52}, {"member": "amorphous SiO₂ with 4.1 OH per nm²", "note": "[CHO₂]* + MoCl₅ → Cl* + [CHO₂]MoCl₄, where the inhibitor's group is in square brackets.", "r²SCAN+rVV10": 0.19, "rev-vdW-DF2": 0.25, "optB88-vdW": 0.02, "HSE06-D3(BJ)": 0.23}, {"member": "amorphous Si₃N₄ with 4.3 NH₂ and 4.3 NH per nm²", "note": "N–H* + MoCl₅ → N–MoCl₄* + HCl.", "r²SCAN+rVV10": 0.06, "rev-vdW-DF2": 0.17, "optB88-vdW": -0.05, "HSE06-D3(BJ)": -0.13}, {"member": "bare Mo(110)", "note": "MoCl₅ → its products* (Mo–Cl parted). It's taken to have no barrier, which DFT didn't test. Its product has a MoCl₄ with no bond to the face or the layer. Whether that would stay wasn't calculated."}, {"member": "bare TiN(100)", "note": "No further reaction was searched, since in the learned potential the precursor reacts freely with the face itself. The products of scission of its Mo–Cl bond didn't keep their bonds as DFT relaxed them."}, {"member": "bare W(110)", "note": "[CHO₂]* + MoCl₅ → Cl* + [CHO₂]MoCl₄*, where the inhibitor's group is in square brackets.", "r²SCAN+rVV10": -1.15, "rev-vdW-DF2": -0.66, "optB88-vdW": -0.9}], "agreement": {"margin": 0.1, "all methods": {"on_each_member's_sign": {"agree": 2, "disagree": 1, "too_close_to_tell": 1}, "on_each_pair's_order": {"agree": 5, "disagree": 0, "too_close_to_tell": 1}}, "rev-vdW-DF2 against r²SCAN+rVV10": {"on_each_member's_sign": {"agree": 3, "disagree": 0, "too_close_to_tell": 1}, "on_each_pair's_order": {"agree": 5, "disagree": 0, "too_close_to_tell": 1}, "mean_difference": 0.207, "mean_absolute_difference_as_percent_of_the_mean_size": 42.3, "mean_absolute_difference_in_changes_between_members_as_percent_of_their_mean_size": 25.7}, "optB88-vdW against r²SCAN+rVV10": {"on_each_member's_sign": {"agree": 2, "disagree": 0, "too_close_to_tell": 2}, "on_each_pair's_order": {"agree": 5, "disagree": 0, "too_close_to_tell": 1}, "mean_difference": -0.025, "mean_absolute_difference_as_percent_of_the_mean_size": 30.6, "mean_absolute_difference_in_changes_between_members_as_percent_of_their_mean_size": 24.7}, "HSE06-D3(BJ) against r²SCAN+rVV10": {"on_each_member's_sign": {"agree": 2, "disagree": 0, "too_close_to_tell": 1}, "on_each_pair's_order": {"agree": 3, "disagree": 0}, "mean_difference": -0.0633, "mean_absolute_difference_as_percent_of_the_mean_size": 33.3, "mean_absolute_difference_in_changes_between_members_as_percent_of_their_mean_size": 46.0}}}]}